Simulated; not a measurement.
{"series": "Thermal ALD from Ti(C6H6)2 and SiHCl3 and then H2", "what_changes": "the film or its face", "about": "These values are gathered from the members' own records, and the series may have further members that aren't given here. A pair of members is compared in the methods that have both. The methods disagree on it if two put it in opposite orders, each by more than any stated margin, and it's otherwise too close to tell if one is within that margin. Signs are counted likewise. A percentage is null where the mean size is within the margin. Agreement between methods doesn't show that they're right.", "quantities": [{"quantity": "the lowest temperature at which the film grows, limited or not, in K", "methods_and_checks": ["Our own mean-field simulations of thermal ALD on one face of the film, every 25 °C from 50 to 650 °C, with rate constants from plane-wave DFT: rev-vdW-DF2's structures and vibrations, and each functional's single points. Doses are 10 Pa of the precursor for 2 s and 100 Pa of each co-reactant for 10 s. optB88-vdW is close kin to rev-vdW-DF2, and RPBE has no dispersion, which can give a molecule a false barrier to landing. The model has only the film's own surface and buries free carbon only where a quantity says so, so it can miss the decomposition that ends a real window. It assumes that by-products never return, so that an uphill cycle can run, that a dose of Si or B limits itself, and that just one layer of a compound film can react in a cycle, and mixes freely. It also assumes that H and a co-reactant's own species don't crowd the precursor's, though in DFT's layers they do. Many windows rest on that, so a note gives rev-vdW-DF2's value with shared crowding where it differs. Each cycle has its own list of steps, whose choice can change a carbon-bearing precursor's growth hundreds of times, and decide whether there is any. A full layer can jam, since a step's products need their whole size in it, which can give a false lack of growth. Growth can be very sensitive to those sizes: making one residue 7% smaller cut one cycle's a hundredfold, and giving fragments that differ only in H their own sizes, in place of one, moved some onsets by over 200 K, in several functionals alike. Growth counts as the film's where it's near its composition, the precursor doesn't go on depositing with its residues, and no one foreign solid stays favoured, with over one atom a nm² of its foreign elements on the face, through all the doses (in unlimited growth, the precursor's) of the last cycle, or of most of the last ones where they swing. One usually is after some dose, so a real film may be impure. Growth doesn't count as self-limited where a longer dose of the precursor, or of a co-reactant with Al or Zn, was found to raise the deposit steeply, to several layers. All four functionals put every checked deposition from a halide, a carbonyl or RuO4 too far uphill, by about half of its enthalpy's mean size, so a lack of growth, or etching, may be false even where they agree. This model missed our pass mark against published processes (70% of each outcome right, and temperatures within 50 K, better than guessing their median and 75% in order). So did an earlier version, whose cases guided its changes. It ran at its own doses, on flat faces, and is fitted to no case, but wasn't built blind to any. Growth counted, self-limited or not, at any temperature that the paper tried, unless one foreign solid stayed favoured. The figures are rev-vdW-DF2's. Its new cases are too few for a pass. Of 6 processes that grew the metal, it grew it in 3, but all of those are just old cases with one more dose. In 6 that grew an oxide or a nitride, it grew no metal, but nothing else either. For 7 precursors, its temperatures of decomposition were a mean 219 K from the published ones (42% of the absolute temperature; +162 K with its sign), or 120 K (23%; +40 K) if their carbon can become graphite, against 85 K for guessing their median. Many of the published ones are only upper bounds, and one is disputed. On the old cases, which are no test of the changes, it grew the metal in 19 of the 24 that did (RPBE in 4, and rev-vdW-DF2 in 2 if every adsorbate crowds every other), and wrongly in 3 of the 11 that didn't. It was off by 78 K (16%; +58 K) in 18 lowest reported temperatures of growth, against 47 K for guessing, and by 267 K (50%; +255 K) in 8 of decomposition, or 126 K (24%; +37 K) with graphite, against 86 K. Temperatures outside 50 to 650 °C count as those ends, and without graphite 9 of the 15 precursors didn't decompose below 650 °C. Most of the processes that grew the metal burn the ligands of Ru, Rh or Ir, and none confirms the model's growth from a chloride, or of a silicide or an aluminide. The model also missed our pass mark on published processes for Co, Cu, Ni, Pt, W and four nitrides, with no silicide or aluminide among them. They were listed beforehand, but the model was then changed after runs on closely related cycles, and a few weren't calculated. In rev-vdW-DF2 it grew the metal in 13 of 15 that did (7 if every adsorbate crowds every other, and 4 in RPBE), though two of those were only a Cu precursor's own decomposition. The count stayed at 13 until more of nitrogen's steps were added, which made it 14, but that came after these results had been seen, so the gain is no test. It grew the metal in just 2 of 12 more that had been set aside as poorer tests. It grew a conducting nitride in 2 of 10 that did, and only from 450 °C. Of 28 that gave an oxide, another nitride or nothing, it wrongly grew the conductor in 11 (4 with that crowding), and nothing in 14. With O₂ or O₃ as the only co-reactant, all 12 processes of Co, Cu, Ni and W really gave oxides, but it gave the metal in 7. It was off by a mean 122 K (23% of the absolute temperature; +89 K with its sign) in 11 lowest reported temperatures of growth, most of all on the nitrides, against 79 K for guessing their median. In 11 temperatures of decomposition, many only bounds and none on Cu or Ni, it was off by 264 K (51%; +264 K), or 135 K (26%; +84 K) with graphite, against 66 K. Those figures count as 650 °C the 2 that didn't grow below that, and the 7 that didn't decompose (1 with graphite)."], "members": [{"member": "C49-TiSi₂(021)", "note": "None up to 923 K in rev-vdW-DF2, r²SCAN+rVV10, optB88-vdW and RPBE. Any metal from the precursor by itself grows at this compound face's rates, though it would soon cover the face, so such growth may be false. The precursor's carbon has no sink in the model's main runs, so any that stays shuts the face, and limits the growth by assumption. A lack of deposition by the precursor alone, or a window's upper end, is therefore no sign that it's stable. In the other limit, if its carbon can also become graphite with no barrier, which may be too easy, the precursor alone first goes on depositing at 400 °C in rev-vdW-DF2. Only bare C atoms and chains become graphite, so any other fragments can jam the face, and delay that by over 100 K. Up to 400 °C the film is etched as TiCl4 in only some functionals (325 to 400 °C in rev-vdW-DF2; 375 to 400 °C in optB88-vdW), so that may be their error."}, {"member": "C54-TiSi₂(111)", "note": "None up to 923 K in rev-vdW-DF2, r²SCAN+rVV10, optB88-vdW and RPBE. The precursor's carbon has no sink in the model's main runs, so any that stays shuts the face, and limits the growth by assumption. A lack of deposition by the precursor alone, or a window's upper end, is therefore no sign that it's stable. In the other limit, if its carbon can also become graphite with no barrier, which may be too easy, the precursor alone first goes on depositing at 425 °C in rev-vdW-DF2. Only bare C atoms and chains become graphite, so any other fragments can jam the face, and delay that by over 100 K. In rev-vdW-DF2 at 100 to 400 °C a dose converts or removes nearly all of the main solid in the one layer within reach, so with a deeper reach it might go on. Near or below the simulated amounts of C*, Cl* and Si*, DFT's layers rebuild the face or react, so their saturation is unsure, and a real face may go on reacting."}, {"member": "C54-TiSi₂(131)", "note": "None up to 923 K in optB88-vdW and RPBE. With shared crowding, 873 K. The cycles already deposit from 573 K in rev-vdW-DF2 (solid TiC) and 573 K in r²SCAN+rVV10 (solid SiC), and only the favouring of that solid keeps this from counting. How much of it would form wasn't calculated. At 375 °C rev-vdW-DF2 favours solid C after Ti(C6H6)2, by 0.79 eV an atom; and C after SiHCl3, by 0.77 eV an atom. The model keeps such atoms on top, for another dose to remove, so a real film may be less pure, or that solid. The precursor's carbon has no sink in the model's main runs, so any that stays shuts the face, and limits the growth by assumption. A lack of deposition by the precursor alone, or a window's upper end, is therefore no sign that it's stable. In the other limit, if its carbon can also become graphite with no barrier, which may be too easy, the precursor alone first goes on depositing at 325 °C in rev-vdW-DF2. Only bare C atoms and chains become graphite, so any other fragments can jam the face, and delay that by over 100 K. Up to 400 °C the film is etched as TiCl4 in only some functionals (350 to 400 °C in optB88-vdW), so that may be their error. Whether the film grows up to 400 °C in rev-vdW-DF2 is reversed if a metal atom can join or leave the film with one halogen, as at a kink.", "rev-vdW-DF2": 623.0, "r²SCAN+rVV10": 623.0}, {"member": "TiSi(210)", "note": "None up to 923 K in rev-vdW-DF2, optB88-vdW and RPBE. The cycles already deposit from 648 K in r²SCAN+rVV10 (solid TiC), and only the favouring of that solid keeps this from counting. How much of it would form wasn't calculated. The precursor's carbon has no sink in the model's main runs, so any that stays shuts the face, and limits the growth by assumption. A lack of deposition by the precursor alone, or a window's upper end, is therefore no sign that it's stable. In the other limit, if its carbon can also become graphite with no barrier, which may be too easy, the precursor alone first goes on depositing at 425 °C in rev-vdW-DF2. Only bare C atoms and chains become graphite, so any other fragments can jam the face, and delay that by over 100 K. Up to 400 °C the film is etched as TiCl4 in only some functionals (300 to 400 °C in rev-vdW-DF2; 275 to 400 °C in optB88-vdW; 350 to 400 °C in RPBE), so that may be their error.", "r²SCAN+rVV10": 723.0}, {"member": "Ti₅Si₃(0001)", "note": "None up to 923 K in rev-vdW-DF2, r²SCAN+rVV10, optB88-vdW and RPBE. Any metal from the precursor by itself grows at this compound face's rates, though it would soon cover the face, so such growth may be false. The precursor's carbon has no sink in the model's main runs, so any that stays shuts the face, and limits the growth by assumption. A lack of deposition by the precursor alone, or a window's upper end, is therefore no sign that it's stable. In the other limit, if its carbon can also become graphite with no barrier, which may be too easy, the precursor alone still stops up to 650 °C in rev-vdW-DF2. Other residues, or fragments that don't reach bare C, can still shut the face, so that is no sign of stability either. In rev-vdW-DF2, optB88-vdW and RPBE the equations couldn't be integrated at some temperatures up to 400 °C, which count as giving no growth. In rev-vdW-DF2 at 300 to 375 °C a dose converts or removes nearly all of the main solid in the one layer within reach, so with a deeper reach it might go on."}]}, {"quantity": "the lowest temperature at which the precursor by itself goes on depositing its metal, or a carbide, nitride, oxide or phosphide of it, in K", "methods_and_checks": ["Our own mean-field simulations of thermal ALD on one face of the film, every 25 °C from 50 to 650 °C, with rate constants from plane-wave DFT: rev-vdW-DF2's structures and vibrations, and each functional's single points. Doses are 10 Pa of the precursor for 2 s and 100 Pa of each co-reactant for 10 s. optB88-vdW is close kin to rev-vdW-DF2, and RPBE has no dispersion, which can give a molecule a false barrier to landing. The model has only the film's own surface and buries free carbon only where a quantity says so, so it can miss the decomposition that ends a real window. It assumes that by-products never return, so that an uphill cycle can run, that a dose of Si or B limits itself, and that just one layer of a compound film can react in a cycle, and mixes freely. It also assumes that H and a co-reactant's own species don't crowd the precursor's, though in DFT's layers they do. Many windows rest on that, so a note gives rev-vdW-DF2's value with shared crowding where it differs. Each cycle has its own list of steps, whose choice can change a carbon-bearing precursor's growth hundreds of times, and decide whether there is any. A full layer can jam, since a step's products need their whole size in it, which can give a false lack of growth. Growth can be very sensitive to those sizes: making one residue 7% smaller cut one cycle's a hundredfold, and giving fragments that differ only in H their own sizes, in place of one, moved some onsets by over 200 K, in several functionals alike. Growth counts as the film's where it's near its composition, the precursor doesn't go on depositing with its residues, and no one foreign solid stays favoured, with over one atom a nm² of its foreign elements on the face, through all the doses (in unlimited growth, the precursor's) of the last cycle, or of most of the last ones where they swing. One usually is after some dose, so a real film may be impure. Growth doesn't count as self-limited where a longer dose of the precursor, or of a co-reactant with Al or Zn, was found to raise the deposit steeply, to several layers. All four functionals put every checked deposition from a halide, a carbonyl or RuO4 too far uphill, by about half of its enthalpy's mean size, so a lack of growth, or etching, may be false even where they agree. This model missed our pass mark against published processes (70% of each outcome right, and temperatures within 50 K, better than guessing their median and 75% in order). So did an earlier version, whose cases guided its changes. It ran at its own doses, on flat faces, and is fitted to no case, but wasn't built blind to any. Growth counted, self-limited or not, at any temperature that the paper tried, unless one foreign solid stayed favoured. The figures are rev-vdW-DF2's. Its new cases are too few for a pass. Of 6 processes that grew the metal, it grew it in 3, but all of those are just old cases with one more dose. In 6 that grew an oxide or a nitride, it grew no metal, but nothing else either. For 7 precursors, its temperatures of decomposition were a mean 219 K from the published ones (42% of the absolute temperature; +162 K with its sign), or 120 K (23%; +40 K) if their carbon can become graphite, against 85 K for guessing their median. Many of the published ones are only upper bounds, and one is disputed. On the old cases, which are no test of the changes, it grew the metal in 19 of the 24 that did (RPBE in 4, and rev-vdW-DF2 in 2 if every adsorbate crowds every other), and wrongly in 3 of the 11 that didn't. It was off by 78 K (16%; +58 K) in 18 lowest reported temperatures of growth, against 47 K for guessing, and by 267 K (50%; +255 K) in 8 of decomposition, or 126 K (24%; +37 K) with graphite, against 86 K. Temperatures outside 50 to 650 °C count as those ends, and without graphite 9 of the 15 precursors didn't decompose below 650 °C. Most of the processes that grew the metal burn the ligands of Ru, Rh or Ir, and none confirms the model's growth from a chloride, or of a silicide or an aluminide. The model also missed our pass mark on published processes for Co, Cu, Ni, Pt, W and four nitrides, with no silicide or aluminide among them. They were listed beforehand, but the model was then changed after runs on closely related cycles, and a few weren't calculated. In rev-vdW-DF2 it grew the metal in 13 of 15 that did (7 if every adsorbate crowds every other, and 4 in RPBE), though two of those were only a Cu precursor's own decomposition. The count stayed at 13 until more of nitrogen's steps were added, which made it 14, but that came after these results had been seen, so the gain is no test. It grew the metal in just 2 of 12 more that had been set aside as poorer tests. It grew a conducting nitride in 2 of 10 that did, and only from 450 °C. Of 28 that gave an oxide, another nitride or nothing, it wrongly grew the conductor in 11 (4 with that crowding), and nothing in 14. With O₂ or O₃ as the only co-reactant, all 12 processes of Co, Cu, Ni and W really gave oxides, but it gave the metal in 7. It was off by a mean 122 K (23% of the absolute temperature; +89 K with its sign) in 11 lowest reported temperatures of growth, most of all on the nitrides, against 79 K for guessing their median. In 11 temperatures of decomposition, many only bounds and none on Cu or Ni, it was off by 264 K (51%; +264 K), or 135 K (26%; +84 K) with graphite, against 66 K. Those figures count as 650 °C the 2 that didn't grow below that, and the 7 that didn't decompose (1 with graphite)."], "members": [{"member": "C49-TiSi₂(021)", "note": "No temperature can be given in r²SCAN+rVV10 and RPBE. With shared crowding, 823 K. Any metal from the precursor by itself grows at this compound face's rates, though it would soon cover the face, so such growth may be false. The precursor's carbon has no sink in the model's main runs, so any that stays shuts the face, and limits the growth by assumption. A lack of deposition by the precursor alone, or a window's upper end, is therefore no sign that it's stable. In the other limit, if its carbon can also become graphite with no barrier, which may be too easy, the precursor alone first goes on depositing at 400 °C in rev-vdW-DF2. Only bare C atoms and chains become graphite, so any other fragments can jam the face, and delay that by over 100 K.", "rev-vdW-DF2": 898.0, "optB88-vdW": 798.0}, {"member": "C54-TiSi₂(111)", "note": "No temperature can be given in rev-vdW-DF2, r²SCAN+rVV10, optB88-vdW and RPBE. The precursor's carbon has no sink in the model's main runs, so any that stays shuts the face, and limits the growth by assumption. A lack of deposition by the precursor alone, or a window's upper end, is therefore no sign that it's stable. In the other limit, if its carbon can also become graphite with no barrier, which may be too easy, the precursor alone first goes on depositing at 425 °C in rev-vdW-DF2. Only bare C atoms and chains become graphite, so any other fragments can jam the face, and delay that by over 100 K. Near or below the simulated amounts of C*, DFT's layers rebuild the face or react, so their saturation is unsure, and a real face may go on reacting."}, {"member": "C54-TiSi₂(131)", "note": "No temperature can be given in rev-vdW-DF2, r²SCAN+rVV10, optB88-vdW and RPBE. The precursor's carbon has no sink in the model's main runs, so any that stays shuts the face, and limits the growth by assumption. A lack of deposition by the precursor alone, or a window's upper end, is therefore no sign that it's stable. In the other limit, if its carbon can also become graphite with no barrier, which may be too easy, the precursor alone first goes on depositing at 325 °C in rev-vdW-DF2. Only bare C atoms and chains become graphite, so any other fragments can jam the face, and delay that by over 100 K."}, {"member": "TiSi(210)", "note": "No temperature can be given in rev-vdW-DF2, r²SCAN+rVV10, optB88-vdW and RPBE. The precursor's carbon has no sink in the model's main runs, so any that stays shuts the face, and limits the growth by assumption. A lack of deposition by the precursor alone, or a window's upper end, is therefore no sign that it's stable. In the other limit, if its carbon can also become graphite with no barrier, which may be too easy, the precursor alone first goes on depositing at 425 °C in rev-vdW-DF2. Only bare C atoms and chains become graphite, so any other fragments can jam the face, and delay that by over 100 K."}, {"member": "Ti₅Si₃(0001)", "note": "No temperature can be given in rev-vdW-DF2, r²SCAN+rVV10 and optB88-vdW. With shared crowding, 523 K. Any metal from the precursor by itself grows at this compound face's rates, though it would soon cover the face, so such growth may be false. The precursor's carbon has no sink in the model's main runs, so any that stays shuts the face, and limits the growth by assumption. A lack of deposition by the precursor alone, or a window's upper end, is therefore no sign that it's stable. In the other limit, if its carbon can also become graphite with no barrier, which may be too easy, the precursor alone still stops up to 650 °C in rev-vdW-DF2. Other residues, or fragments that don't reach bare C, can still shut the face, so that is no sign of stability either. In rev-vdW-DF2, optB88-vdW and RPBE the equations couldn't be integrated at some temperatures up to 400 °C, which count as giving no growth.", "RPBE": 398.0}]}, {"quantity": "the lowest temperature at which one dose of the precursor by itself leaves a C atom a nm² in broken ligands, in K", "methods_and_checks": ["Our own mean-field simulations of thermal ALD on one face of the film, every 25 °C from 50 to 650 °C, with rate constants from plane-wave DFT: rev-vdW-DF2's structures and vibrations, and each functional's single points. Doses are 10 Pa of the precursor for 2 s and 100 Pa of each co-reactant for 10 s. optB88-vdW is close kin to rev-vdW-DF2, and RPBE has no dispersion, which can give a molecule a false barrier to landing. The model has only the film's own surface and buries free carbon only where a quantity says so, so it can miss the decomposition that ends a real window. It assumes that by-products never return, so that an uphill cycle can run, that a dose of Si or B limits itself, and that just one layer of a compound film can react in a cycle, and mixes freely. It also assumes that H and a co-reactant's own species don't crowd the precursor's, though in DFT's layers they do. Many windows rest on that, so a note gives rev-vdW-DF2's value with shared crowding where it differs. Each cycle has its own list of steps, whose choice can change a carbon-bearing precursor's growth hundreds of times, and decide whether there is any. A full layer can jam, since a step's products need their whole size in it, which can give a false lack of growth. Growth can be very sensitive to those sizes: making one residue 7% smaller cut one cycle's a hundredfold, and giving fragments that differ only in H their own sizes, in place of one, moved some onsets by over 200 K, in several functionals alike. Growth counts as the film's where it's near its composition, the precursor doesn't go on depositing with its residues, and no one foreign solid stays favoured, with over one atom a nm² of its foreign elements on the face, through all the doses (in unlimited growth, the precursor's) of the last cycle, or of most of the last ones where they swing. One usually is after some dose, so a real film may be impure. Growth doesn't count as self-limited where a longer dose of the precursor, or of a co-reactant with Al or Zn, was found to raise the deposit steeply, to several layers. All four functionals put every checked deposition from a halide, a carbonyl or RuO4 too far uphill, by about half of its enthalpy's mean size, so a lack of growth, or etching, may be false even where they agree. This model missed our pass mark against published processes (70% of each outcome right, and temperatures within 50 K, better than guessing their median and 75% in order). So did an earlier version, whose cases guided its changes. It ran at its own doses, on flat faces, and is fitted to no case, but wasn't built blind to any. Growth counted, self-limited or not, at any temperature that the paper tried, unless one foreign solid stayed favoured. The figures are rev-vdW-DF2's. Its new cases are too few for a pass. Of 6 processes that grew the metal, it grew it in 3, but all of those are just old cases with one more dose. In 6 that grew an oxide or a nitride, it grew no metal, but nothing else either. For 7 precursors, its temperatures of decomposition were a mean 219 K from the published ones (42% of the absolute temperature; +162 K with its sign), or 120 K (23%; +40 K) if their carbon can become graphite, against 85 K for guessing their median. Many of the published ones are only upper bounds, and one is disputed. On the old cases, which are no test of the changes, it grew the metal in 19 of the 24 that did (RPBE in 4, and rev-vdW-DF2 in 2 if every adsorbate crowds every other), and wrongly in 3 of the 11 that didn't. It was off by 78 K (16%; +58 K) in 18 lowest reported temperatures of growth, against 47 K for guessing, and by 267 K (50%; +255 K) in 8 of decomposition, or 126 K (24%; +37 K) with graphite, against 86 K. Temperatures outside 50 to 650 °C count as those ends, and without graphite 9 of the 15 precursors didn't decompose below 650 °C. Most of the processes that grew the metal burn the ligands of Ru, Rh or Ir, and none confirms the model's growth from a chloride, or of a silicide or an aluminide. The model also missed our pass mark on published processes for Co, Cu, Ni, Pt, W and four nitrides, with no silicide or aluminide among them. They were listed beforehand, but the model was then changed after runs on closely related cycles, and a few weren't calculated. In rev-vdW-DF2 it grew the metal in 13 of 15 that did (7 if every adsorbate crowds every other, and 4 in RPBE), though two of those were only a Cu precursor's own decomposition. The count stayed at 13 until more of nitrogen's steps were added, which made it 14, but that came after these results had been seen, so the gain is no test. It grew the metal in just 2 of 12 more that had been set aside as poorer tests. It grew a conducting nitride in 2 of 10 that did, and only from 450 °C. Of 28 that gave an oxide, another nitride or nothing, it wrongly grew the conductor in 11 (4 with that crowding), and nothing in 14. With O₂ or O₃ as the only co-reactant, all 12 processes of Co, Cu, Ni and W really gave oxides, but it gave the metal in 7. It was off by a mean 122 K (23% of the absolute temperature; +89 K with its sign) in 11 lowest reported temperatures of growth, most of all on the nitrides, against 79 K for guessing their median. In 11 temperatures of decomposition, many only bounds and none on Cu or Ni, it was off by 264 K (51%; +264 K), or 135 K (26%; +84 K) with graphite, against 66 K. Those figures count as 650 °C the 2 that didn't grow below that, and the 7 that didn't decompose (1 with graphite)."], "members": [{"member": "C49-TiSi₂(021)", "note": "None up to 923 K in RPBE. With shared crowding, 648 K. Any metal from the precursor by itself grows at this compound face's rates, though it would soon cover the face, so such growth may be false. The precursor's carbon has no sink in the model's main runs, so any that stays shuts the face, and limits the growth by assumption. A lack of deposition by the precursor alone, or a window's upper end, is therefore no sign that it's stable. In the other limit, if its carbon can also become graphite with no barrier, which may be too easy, the precursor alone first goes on depositing at 400 °C in rev-vdW-DF2. Only bare C atoms and chains become graphite, so any other fragments can jam the face, and delay that by over 100 K.", "rev-vdW-DF2": 623.0, "r²SCAN+rVV10": 673.0, "optB88-vdW": 673.0}, {"member": "C54-TiSi₂(111)", "note": "None up to 923 K in RPBE. Perhaps lower in rev-vdW-DF2, r²SCAN+rVV10 and optB88-vdW. The precursor's carbon has no sink in the model's main runs, so any that stays shuts the face, and limits the growth by assumption. A lack of deposition by the precursor alone, or a window's upper end, is therefore no sign that it's stable. In the other limit, if its carbon can also become graphite with no barrier, which may be too easy, the precursor alone first goes on depositing at 425 °C in rev-vdW-DF2. Only bare C atoms and chains become graphite, so any other fragments can jam the face, and delay that by over 100 K. Near or below the simulated amounts of C*, DFT's layers rebuild the face or react, so their saturation is unsure, and a real face may go on reacting.", "rev-vdW-DF2": 323.0, "r²SCAN+rVV10": 323.0, "optB88-vdW": 323.0}, {"member": "C54-TiSi₂(131)", "note": "None up to 923 K in RPBE. Perhaps lower in rev-vdW-DF2, r²SCAN+rVV10 and optB88-vdW. The precursor's carbon has no sink in the model's main runs, so any that stays shuts the face, and limits the growth by assumption. A lack of deposition by the precursor alone, or a window's upper end, is therefore no sign that it's stable. In the other limit, if its carbon can also become graphite with no barrier, which may be too easy, the precursor alone first goes on depositing at 325 °C in rev-vdW-DF2. Only bare C atoms and chains become graphite, so any other fragments can jam the face, and delay that by over 100 K.", "rev-vdW-DF2": 323.0, "r²SCAN+rVV10": 323.0, "optB88-vdW": 323.0}, {"member": "TiSi(210)", "note": "None up to 923 K in RPBE. Perhaps lower in rev-vdW-DF2, r²SCAN+rVV10 and optB88-vdW. The precursor's carbon has no sink in the model's main runs, so any that stays shuts the face, and limits the growth by assumption. A lack of deposition by the precursor alone, or a window's upper end, is therefore no sign that it's stable. In the other limit, if its carbon can also become graphite with no barrier, which may be too easy, the precursor alone first goes on depositing at 425 °C in rev-vdW-DF2. Only bare C atoms and chains become graphite, so any other fragments can jam the face, and delay that by over 100 K.", "rev-vdW-DF2": 323.0, "r²SCAN+rVV10": 323.0, "optB88-vdW": 323.0}, {"member": "Ti₅Si₃(0001)", "note": "Perhaps lower in rev-vdW-DF2, r²SCAN+rVV10, optB88-vdW and RPBE. Any metal from the precursor by itself grows at this compound face's rates, though it would soon cover the face, so such growth may be false. The precursor's carbon has no sink in the model's main runs, so any that stays shuts the face, and limits the growth by assumption. A lack of deposition by the precursor alone, or a window's upper end, is therefore no sign that it's stable. In the other limit, if its carbon can also become graphite with no barrier, which may be too easy, the precursor alone still stops up to 650 °C in rev-vdW-DF2. Other residues, or fragments that don't reach bare C, can still shut the face, so that is no sign of stability either. In rev-vdW-DF2, optB88-vdW and RPBE the equations couldn't be integrated at some temperatures up to 400 °C, which count as giving no growth.", "rev-vdW-DF2": 323.0, "r²SCAN+rVV10": 323.0, "optB88-vdW": 323.0, "RPBE": 323.0}], "agreement": {"margin": 25.0, "all methods but RPBE": {"on_each_member's_sign": {"agree": 5, "disagree": 0}, "on_each_pair's_order": {"agree": 4, "disagree": 0, "too_close_to_tell": 6}}, "all methods": {"on_each_member's_sign": {"agree": 5, "disagree": 0}, "on_each_pair's_order": {"agree": 4, "disagree": 0, "too_close_to_tell": 6}}, "r²SCAN+rVV10 against rev-vdW-DF2": {"on_each_member's_sign": {"agree": 5, "disagree": 0}, "on_each_pair's_order": {"agree": 4, "disagree": 0, "too_close_to_tell": 6}, "mean_difference": 10.0, "mean_absolute_difference_as_percent_of_the_mean_size": 2.6, "mean_absolute_difference_in_changes_between_members_as_percent_of_their_mean_size": 16.7}, "optB88-vdW against rev-vdW-DF2": {"on_each_member's_sign": {"agree": 5, "disagree": 0}, "on_each_pair's_order": {"agree": 4, "disagree": 0, "too_close_to_tell": 6}, "mean_difference": 10.0, "mean_absolute_difference_as_percent_of_the_mean_size": 2.6, "mean_absolute_difference_in_changes_between_members_as_percent_of_their_mean_size": 16.7}}}, {"quantity": "the lowest temperature at which the precursor by itself goes on depositing if its carbon can also become graphite with no barrier, in K", "methods_and_checks": ["Our own mean-field simulations of thermal ALD on one face of the film, every 25 °C from 50 to 650 °C, with rate constants from plane-wave DFT: rev-vdW-DF2's structures and vibrations, and each functional's single points. Doses are 10 Pa of the precursor for 2 s and 100 Pa of each co-reactant for 10 s. optB88-vdW is close kin to rev-vdW-DF2, and RPBE has no dispersion, which can give a molecule a false barrier to landing. The model has only the film's own surface and buries free carbon only where a quantity says so, so it can miss the decomposition that ends a real window. It assumes that by-products never return, so that an uphill cycle can run, that a dose of Si or B limits itself, and that just one layer of a compound film can react in a cycle, and mixes freely. It also assumes that H and a co-reactant's own species don't crowd the precursor's, though in DFT's layers they do. Many windows rest on that, so a note gives rev-vdW-DF2's value with shared crowding where it differs. Each cycle has its own list of steps, whose choice can change a carbon-bearing precursor's growth hundreds of times, and decide whether there is any. A full layer can jam, since a step's products need their whole size in it, which can give a false lack of growth. Growth can be very sensitive to those sizes: making one residue 7% smaller cut one cycle's a hundredfold, and giving fragments that differ only in H their own sizes, in place of one, moved some onsets by over 200 K, in several functionals alike. Growth counts as the film's where it's near its composition, the precursor doesn't go on depositing with its residues, and no one foreign solid stays favoured, with over one atom a nm² of its foreign elements on the face, through all the doses (in unlimited growth, the precursor's) of the last cycle, or of most of the last ones where they swing. One usually is after some dose, so a real film may be impure. Growth doesn't count as self-limited where a longer dose of the precursor, or of a co-reactant with Al or Zn, was found to raise the deposit steeply, to several layers. All four functionals put every checked deposition from a halide, a carbonyl or RuO4 too far uphill, by about half of its enthalpy's mean size, so a lack of growth, or etching, may be false even where they agree. This model missed our pass mark against published processes (70% of each outcome right, and temperatures within 50 K, better than guessing their median and 75% in order). So did an earlier version, whose cases guided its changes. It ran at its own doses, on flat faces, and is fitted to no case, but wasn't built blind to any. Growth counted, self-limited or not, at any temperature that the paper tried, unless one foreign solid stayed favoured. The figures are rev-vdW-DF2's. Its new cases are too few for a pass. Of 6 processes that grew the metal, it grew it in 3, but all of those are just old cases with one more dose. In 6 that grew an oxide or a nitride, it grew no metal, but nothing else either. For 7 precursors, its temperatures of decomposition were a mean 219 K from the published ones (42% of the absolute temperature; +162 K with its sign), or 120 K (23%; +40 K) if their carbon can become graphite, against 85 K for guessing their median. Many of the published ones are only upper bounds, and one is disputed. On the old cases, which are no test of the changes, it grew the metal in 19 of the 24 that did (RPBE in 4, and rev-vdW-DF2 in 2 if every adsorbate crowds every other), and wrongly in 3 of the 11 that didn't. It was off by 78 K (16%; +58 K) in 18 lowest reported temperatures of growth, against 47 K for guessing, and by 267 K (50%; +255 K) in 8 of decomposition, or 126 K (24%; +37 K) with graphite, against 86 K. Temperatures outside 50 to 650 °C count as those ends, and without graphite 9 of the 15 precursors didn't decompose below 650 °C. Most of the processes that grew the metal burn the ligands of Ru, Rh or Ir, and none confirms the model's growth from a chloride, or of a silicide or an aluminide. The model also missed our pass mark on published processes for Co, Cu, Ni, Pt, W and four nitrides, with no silicide or aluminide among them. They were listed beforehand, but the model was then changed after runs on closely related cycles, and a few weren't calculated. In rev-vdW-DF2 it grew the metal in 13 of 15 that did (7 if every adsorbate crowds every other, and 4 in RPBE), though two of those were only a Cu precursor's own decomposition. The count stayed at 13 until more of nitrogen's steps were added, which made it 14, but that came after these results had been seen, so the gain is no test. It grew the metal in just 2 of 12 more that had been set aside as poorer tests. It grew a conducting nitride in 2 of 10 that did, and only from 450 °C. Of 28 that gave an oxide, another nitride or nothing, it wrongly grew the conductor in 11 (4 with that crowding), and nothing in 14. With O₂ or O₃ as the only co-reactant, all 12 processes of Co, Cu, Ni and W really gave oxides, but it gave the metal in 7. It was off by a mean 122 K (23% of the absolute temperature; +89 K with its sign) in 11 lowest reported temperatures of growth, most of all on the nitrides, against 79 K for guessing their median. In 11 temperatures of decomposition, many only bounds and none on Cu or Ni, it was off by 264 K (51%; +264 K), or 135 K (26%; +84 K) with graphite, against 66 K. Those figures count as 650 °C the 2 that didn't grow below that, and the 7 that didn't decompose (1 with graphite)."], "members": [{"member": "C49-TiSi₂(021)", "note": "No temperature can be given in RPBE. Any metal from the precursor by itself grows at this compound face's rates, though it would soon cover the face, so such growth may be false. The precursor's carbon has no sink in the model's main runs, so any that stays shuts the face, and limits the growth by assumption. A lack of deposition by the precursor alone, or a window's upper end, is therefore no sign that it's stable. In the other limit, if its carbon can also become graphite with no barrier, which may be too easy, the precursor alone first goes on depositing at 400 °C in rev-vdW-DF2. Only bare C atoms and chains become graphite, so any other fragments can jam the face, and delay that by over 100 K.", "rev-vdW-DF2": 673.0, "r²SCAN+rVV10": 698.0, "optB88-vdW": 648.0}, {"member": "C54-TiSi₂(111)", "note": "No temperature can be given in RPBE. The precursor's carbon has no sink in the model's main runs, so any that stays shuts the face, and limits the growth by assumption. A lack of deposition by the precursor alone, or a window's upper end, is therefore no sign that it's stable. In the other limit, if its carbon can also become graphite with no barrier, which may be too easy, the precursor alone first goes on depositing at 425 °C in rev-vdW-DF2. Only bare C atoms and chains become graphite, so any other fragments can jam the face, and delay that by over 100 K. Near or below the simulated amounts of C*, DFT's layers rebuild the face or react, so their saturation is unsure, and a real face may go on reacting.", "rev-vdW-DF2": 698.0, "r²SCAN+rVV10": 748.0, "optB88-vdW": 723.0}, {"member": "C54-TiSi₂(131)", "note": "No temperature can be given in RPBE. With shared crowding, 623 K. The precursor's carbon has no sink in the model's main runs, so any that stays shuts the face, and limits the growth by assumption. A lack of deposition by the precursor alone, or a window's upper end, is therefore no sign that it's stable. In the other limit, if its carbon can also become graphite with no barrier, which may be too easy, the precursor alone first goes on depositing at 325 °C in rev-vdW-DF2. Only bare C atoms and chains become graphite, so any other fragments can jam the face, and delay that by over 100 K.", "rev-vdW-DF2": 598.0, "r²SCAN+rVV10": 623.0, "optB88-vdW": 598.0}, {"member": "TiSi(210)", "note": "No temperature can be given in RPBE. The precursor's carbon has no sink in the model's main runs, so any that stays shuts the face, and limits the growth by assumption. A lack of deposition by the precursor alone, or a window's upper end, is therefore no sign that it's stable. In the other limit, if its carbon can also become graphite with no barrier, which may be too easy, the precursor alone first goes on depositing at 425 °C in rev-vdW-DF2. Only bare C atoms and chains become graphite, so any other fragments can jam the face, and delay that by over 100 K.", "rev-vdW-DF2": 698.0, "r²SCAN+rVV10": 698.0, "optB88-vdW": 648.0}, {"member": "Ti₅Si₃(0001)", "note": "No temperature can be given in rev-vdW-DF2, r²SCAN+rVV10 and optB88-vdW. With shared crowding, 523 K. Any metal from the precursor by itself grows at this compound face's rates, though it would soon cover the face, so such growth may be false. The precursor's carbon has no sink in the model's main runs, so any that stays shuts the face, and limits the growth by assumption. A lack of deposition by the precursor alone, or a window's upper end, is therefore no sign that it's stable. In the other limit, if its carbon can also become graphite with no barrier, which may be too easy, the precursor alone still stops up to 650 °C in rev-vdW-DF2. Other residues, or fragments that don't reach bare C, can still shut the face, so that is no sign of stability either. In rev-vdW-DF2, optB88-vdW and RPBE the equations couldn't be integrated at some temperatures up to 400 °C, which count as giving no growth.", "RPBE": 398.0}], "agreement": {"margin": 25.0, "all methods but RPBE": {"on_each_member's_sign": {"agree": 4, "disagree": 0}, "on_each_pair's_order": {"agree": 3, "disagree": 0, "too_close_to_tell": 3}}, "all methods": {"on_each_member's_sign": {"agree": 4, "disagree": 0}, "on_each_pair's_order": {"agree": 3, "disagree": 0, "too_close_to_tell": 3}}, "r²SCAN+rVV10 against rev-vdW-DF2": {"on_each_member's_sign": {"agree": 4, "disagree": 0}, "on_each_pair's_order": {"agree": 3, "disagree": 0, "too_close_to_tell": 3}, "mean_difference": 25.0, "mean_absolute_difference_as_percent_of_the_mean_size": 3.7, "mean_absolute_difference_in_changes_between_members_as_percent_of_their_mean_size": 46.2}, "optB88-vdW against rev-vdW-DF2": {"on_each_member's_sign": {"agree": 4, "disagree": 0}, "on_each_pair's_order": {"agree": 3, "disagree": 0, "too_close_to_tell": 3}, "mean_difference": -12.5, "mean_absolute_difference_as_percent_of_the_mean_size": 3.7, "mean_absolute_difference_in_changes_between_members_as_percent_of_their_mean_size": 76.9}}}, {"quantity": "the width of the film's window of self-limited growth up to 400 °C, in K (25 for each temperature in it)", "methods_and_checks": ["Our own mean-field simulations of thermal ALD on one face of the film, every 25 °C from 50 to 650 °C, with rate constants from plane-wave DFT: rev-vdW-DF2's structures and vibrations, and each functional's single points. Doses are 10 Pa of the precursor for 2 s and 100 Pa of each co-reactant for 10 s. optB88-vdW is close kin to rev-vdW-DF2, and RPBE has no dispersion, which can give a molecule a false barrier to landing. The model has only the film's own surface and buries free carbon only where a quantity says so, so it can miss the decomposition that ends a real window. It assumes that by-products never return, so that an uphill cycle can run, that a dose of Si or B limits itself, and that just one layer of a compound film can react in a cycle, and mixes freely. It also assumes that H and a co-reactant's own species don't crowd the precursor's, though in DFT's layers they do. Many windows rest on that, so a note gives rev-vdW-DF2's value with shared crowding where it differs. Each cycle has its own list of steps, whose choice can change a carbon-bearing precursor's growth hundreds of times, and decide whether there is any. A full layer can jam, since a step's products need their whole size in it, which can give a false lack of growth. Growth can be very sensitive to those sizes: making one residue 7% smaller cut one cycle's a hundredfold, and giving fragments that differ only in H their own sizes, in place of one, moved some onsets by over 200 K, in several functionals alike. Growth counts as the film's where it's near its composition, the precursor doesn't go on depositing with its residues, and no one foreign solid stays favoured, with over one atom a nm² of its foreign elements on the face, through all the doses (in unlimited growth, the precursor's) of the last cycle, or of most of the last ones where they swing. One usually is after some dose, so a real film may be impure. Growth doesn't count as self-limited where a longer dose of the precursor, or of a co-reactant with Al or Zn, was found to raise the deposit steeply, to several layers. All four functionals put every checked deposition from a halide, a carbonyl or RuO4 too far uphill, by about half of its enthalpy's mean size, so a lack of growth, or etching, may be false even where they agree. This model missed our pass mark against published processes (70% of each outcome right, and temperatures within 50 K, better than guessing their median and 75% in order). So did an earlier version, whose cases guided its changes. It ran at its own doses, on flat faces, and is fitted to no case, but wasn't built blind to any. Growth counted, self-limited or not, at any temperature that the paper tried, unless one foreign solid stayed favoured. The figures are rev-vdW-DF2's. Its new cases are too few for a pass. Of 6 processes that grew the metal, it grew it in 3, but all of those are just old cases with one more dose. In 6 that grew an oxide or a nitride, it grew no metal, but nothing else either. For 7 precursors, its temperatures of decomposition were a mean 219 K from the published ones (42% of the absolute temperature; +162 K with its sign), or 120 K (23%; +40 K) if their carbon can become graphite, against 85 K for guessing their median. Many of the published ones are only upper bounds, and one is disputed. On the old cases, which are no test of the changes, it grew the metal in 19 of the 24 that did (RPBE in 4, and rev-vdW-DF2 in 2 if every adsorbate crowds every other), and wrongly in 3 of the 11 that didn't. It was off by 78 K (16%; +58 K) in 18 lowest reported temperatures of growth, against 47 K for guessing, and by 267 K (50%; +255 K) in 8 of decomposition, or 126 K (24%; +37 K) with graphite, against 86 K. Temperatures outside 50 to 650 °C count as those ends, and without graphite 9 of the 15 precursors didn't decompose below 650 °C. Most of the processes that grew the metal burn the ligands of Ru, Rh or Ir, and none confirms the model's growth from a chloride, or of a silicide or an aluminide. The model also missed our pass mark on published processes for Co, Cu, Ni, Pt, W and four nitrides, with no silicide or aluminide among them. They were listed beforehand, but the model was then changed after runs on closely related cycles, and a few weren't calculated. In rev-vdW-DF2 it grew the metal in 13 of 15 that did (7 if every adsorbate crowds every other, and 4 in RPBE), though two of those were only a Cu precursor's own decomposition. The count stayed at 13 until more of nitrogen's steps were added, which made it 14, but that came after these results had been seen, so the gain is no test. It grew the metal in just 2 of 12 more that had been set aside as poorer tests. It grew a conducting nitride in 2 of 10 that did, and only from 450 °C. Of 28 that gave an oxide, another nitride or nothing, it wrongly grew the conductor in 11 (4 with that crowding), and nothing in 14. With O₂ or O₃ as the only co-reactant, all 12 processes of Co, Cu, Ni and W really gave oxides, but it gave the metal in 7. It was off by a mean 122 K (23% of the absolute temperature; +89 K with its sign) in 11 lowest reported temperatures of growth, most of all on the nitrides, against 79 K for guessing their median. In 11 temperatures of decomposition, many only bounds and none on Cu or Ni, it was off by 264 K (51%; +264 K), or 135 K (26%; +84 K) with graphite, against 66 K. Those figures count as 650 °C the 2 that didn't grow below that, and the 7 that didn't decompose (1 with graphite)."], "members": [{"member": "C49-TiSi₂(021)", "note": "Any metal from the precursor by itself grows at this compound face's rates, though it would soon cover the face, so such growth may be false. The precursor's carbon has no sink in the model's main runs, so any that stays shuts the face, and limits the growth by assumption. A lack of deposition by the precursor alone, or a window's upper end, is therefore no sign that it's stable. In the other limit, if its carbon can also become graphite with no barrier, which may be too easy, the precursor alone first goes on depositing at 400 °C in rev-vdW-DF2. Only bare C atoms and chains become graphite, so any other fragments can jam the face, and delay that by over 100 K. Up to 400 °C the film is etched as TiCl4 in only some functionals (325 to 400 °C in rev-vdW-DF2; 375 to 400 °C in optB88-vdW), so that may be their error.", "rev-vdW-DF2": 0.0, "r²SCAN+rVV10": 0.0, "optB88-vdW": 0.0, "RPBE": 0.0}, {"member": "C54-TiSi₂(111)", "note": "The precursor's carbon has no sink in the model's main runs, so any that stays shuts the face, and limits the growth by assumption. A lack of deposition by the precursor alone, or a window's upper end, is therefore no sign that it's stable. In the other limit, if its carbon can also become graphite with no barrier, which may be too easy, the precursor alone first goes on depositing at 425 °C in rev-vdW-DF2. Only bare C atoms and chains become graphite, so any other fragments can jam the face, and delay that by over 100 K. In rev-vdW-DF2 at 100 to 400 °C a dose converts or removes nearly all of the main solid in the one layer within reach, so with a deeper reach it might go on. Near or below the simulated amounts of C*, Cl* and Si*, DFT's layers rebuild the face or react, so their saturation is unsure, and a real face may go on reacting.", "rev-vdW-DF2": 0.0, "r²SCAN+rVV10": 0.0, "optB88-vdW": 0.0, "RPBE": 0.0}, {"member": "C54-TiSi₂(131)", "note": "With shared crowding, 0 K. The precursor's own deposition leaves 0 K of rev-vdW-DF2's window if its carbon can also become graphite with no barrier. At 375 °C rev-vdW-DF2 favours solid C after Ti(C6H6)2, by 0.79 eV an atom; and C after SiHCl3, by 0.77 eV an atom. The model keeps such atoms on top, for another dose to remove, so a real film may be less pure, or that solid. The precursor's carbon has no sink in the model's main runs, so any that stays shuts the face, and limits the growth by assumption. A lack of deposition by the precursor alone, or a window's upper end, is therefore no sign that it's stable. In the other limit, if its carbon can also become graphite with no barrier, which may be too easy, the precursor alone first goes on depositing at 325 °C in rev-vdW-DF2. Only bare C atoms and chains become graphite, so any other fragments can jam the face, and delay that by over 100 K. Up to 400 °C the film is etched as TiCl4 in only some functionals (350 to 400 °C in optB88-vdW), so that may be their error. Whether the film grows up to 400 °C in rev-vdW-DF2 is reversed if a metal atom can join or leave the film with one halogen, as at a kink.", "rev-vdW-DF2": 75.0, "r²SCAN+rVV10": 75.0, "optB88-vdW": 0.0, "RPBE": 0.0}, {"member": "TiSi(210)", "note": "The precursor's carbon has no sink in the model's main runs, so any that stays shuts the face, and limits the growth by assumption. A lack of deposition by the precursor alone, or a window's upper end, is therefore no sign that it's stable. In the other limit, if its carbon can also become graphite with no barrier, which may be too easy, the precursor alone first goes on depositing at 425 °C in rev-vdW-DF2. Only bare C atoms and chains become graphite, so any other fragments can jam the face, and delay that by over 100 K. Up to 400 °C the film is etched as TiCl4 in only some functionals (300 to 400 °C in rev-vdW-DF2; 275 to 400 °C in optB88-vdW; 350 to 400 °C in RPBE), so that may be their error.", "rev-vdW-DF2": 0.0, "r²SCAN+rVV10": 0.0, "optB88-vdW": 0.0, "RPBE": 0.0}, {"member": "Ti₅Si₃(0001)", "note": "Any metal from the precursor by itself grows at this compound face's rates, though it would soon cover the face, so such growth may be false. The precursor's carbon has no sink in the model's main runs, so any that stays shuts the face, and limits the growth by assumption. A lack of deposition by the precursor alone, or a window's upper end, is therefore no sign that it's stable. In the other limit, if its carbon can also become graphite with no barrier, which may be too easy, the precursor alone still stops up to 650 °C in rev-vdW-DF2. Other residues, or fragments that don't reach bare C, can still shut the face, so that is no sign of stability either. In rev-vdW-DF2, optB88-vdW and RPBE the equations couldn't be integrated at some temperatures up to 400 °C, which count as giving no growth. In rev-vdW-DF2 at 300 to 375 °C a dose converts or removes nearly all of the main solid in the one layer within reach, so with a deeper reach it might go on.", "rev-vdW-DF2": 0.0, "r²SCAN+rVV10": 0.0, "optB88-vdW": 0.0, "RPBE": 0.0}], "agreement": {"margin": 25.0, "all methods but RPBE": {"on_each_member's_sign": {"agree": 0, "disagree": 0, "too_close_to_tell": 5}, "on_each_pair's_order": {"agree": 0, "disagree": 0, "too_close_to_tell": 10}}, "all methods": {"on_each_member's_sign": {"agree": 0, "disagree": 0, "too_close_to_tell": 5}, "on_each_pair's_order": {"agree": 0, "disagree": 0, "too_close_to_tell": 10}}, "r²SCAN+rVV10 against rev-vdW-DF2": {"on_each_member's_sign": {"agree": 1, "disagree": 0, "too_close_to_tell": 4}, "on_each_pair's_order": {"agree": 4, "disagree": 0, "too_close_to_tell": 6}, "mean_difference": 0.0, "mean_absolute_difference_as_percent_of_the_mean_size": null, "mean_absolute_difference_in_changes_between_members_as_percent_of_their_mean_size": 0.0}, "optB88-vdW against rev-vdW-DF2": {"on_each_member's_sign": {"agree": 0, "disagree": 0, "too_close_to_tell": 5}, "on_each_pair's_order": {"agree": 0, "disagree": 0, "too_close_to_tell": 10}, "mean_difference": -15.0, "mean_absolute_difference_as_percent_of_the_mean_size": null, "mean_absolute_difference_in_changes_between_members_as_percent_of_their_mean_size": 100.0}, "RPBE against rev-vdW-DF2": {"on_each_member's_sign": {"agree": 0, "disagree": 0, "too_close_to_tell": 5}, "on_each_pair's_order": {"agree": 0, "disagree": 0, "too_close_to_tell": 10}, "mean_difference": -15.0, "mean_absolute_difference_as_percent_of_the_mean_size": null, "mean_absolute_difference_in_changes_between_members_as_percent_of_their_mean_size": 100.0}}}]}